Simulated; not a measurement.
{"property": "how strain changes a point defect's energies", "host": "hexagonal La2O3", "formula": "La2O3", "defect": "Hf on a site of La paired with N on a site of O", "symbol": "Hf_La–N_O", "method": "Plane-wave PAW DFT, in a supercell of 120 sites with one k-point away from Γ, Gaussian smearing of 0.01 eV and no symmetry, at 0 K and without vibrations, dispersion or spin–orbit coupling. Each charge starts from its own lowest site, structure and spin, which a search of many sites, rebonded shapes and random moves had found in r²SCAN and HSE06, without strain and with an older build. HSE06 relaxed the atoms to 0.005 eV/Å without strain, and to 0.01 at each strain of the series. DD-r²SCAN and r²SCAN each moved the atoms again, without strain. Each method has its own lattice and elastic constants, and its cutoff's middle is 510 eV in HSE06, 570 eV in DD-r²SCAN and 570 eV in r²SCAN. DD-r²SCAN is a dielectric-dependent global hybrid on r²SCAN, whose 22.5% of exact exchange is the inverse of r²SCAN's optical permittivity. Each relaxed cell was searched for lower electronic states, with an open shell's net spin held. A strained one starts from the unstrained structure and magnetic order, so another form may come lower under strain. Dipoles come from the stress less the perfect supercell's, averaged over the defect's own symmetry. Charged formation energies have Kumagai and Oba's correction, with r²SCAN's static permittivity and its slope in the strain. Their dipoles take the band edge's own slope, in place of the program's estimated offset.", "known_error": "Against measurements, and as a share of their mean size, HSE06 missed the volumes of 12 dopants in Si, Ge, GaAs and diamond by 20% on average, the pressure shifts of 16 levels in Si, Ge, GaAs and InP by 19%, and the traceless dipoles of 6 defects in Si and diamond by 26%, with every clear sign right. Most of those levels' shifts are largely the band's own. No other host was checked, and so no oxide or nitride.", "definitions": "Strain and stress are positive in tension. The conventional cell's a lies along x and its b in the plane of x and y, and tensors are listed as xx, yy, zz, yz, xz and xy. The elastic dipole is minus the formation energy's slope in the strain, with the atoms' chemical potentials fixed. The relaxation volume is that energy's slope in the pressure, where 1 Å³ is 6.24 meV/GPa. It's the crystal's change of volume at a fixed number of sites. An atom's listed neighbours are only its nearest, and may leave out bonds that are over about a tenth longer. A charged defect's values depend on where its electrons go, and have the Fermi level tied to the valence band's top unless they name the conduction band. Where a strain splits either edge, dipoles and slopes take its mean, while the series takes the highest valence state and the lowest conduction one. In this host two valleys of the valence band's top are nearly level, so its slope is a blend of theirs. Under biaxial strain the crystal is a film on the named plane with a free face, and under uniaxial stress a bar along the named direction with free sides, both by linear elasticity. Slopes are for the printed orientation under each equivalent plane or direction. The series takes at each sign the one that lowers the energy most, as if the defect could turn. Each charge is oriented and turned by itself, so the difference of two charges' printed slopes needn't be a level's. The values hold only for the printed form and its copies under the host's symmetry. Any form on an unlike site or along an unlike bond wasn't strained, though it can lie close in energy and have slopes of the other sign.", "notes": ["By the search it can also take the charge -2, +5 and +6, at which it wasn't strained.", "All the methods share a supercell and k-point that needn't have the host's symmetry. Where an unpaired electron has nearly equal orbitals to choose from, that can pick one or turn the dipole.", "In HSE06 the correction for the charge's images gives +4 Å³ of the relaxation volume of the charge +3, which is less sure for that."], "host_crystal": {"space_group": "P-3m1", "a_b_c_Å": {"HSE06": [3.919, 3.919, 6.139], "DD-r²SCAN": [3.923, 3.923, 6.111], "r²SCAN": [3.935, 3.935, 6.127]}, "volume_per_atom_Å3": {"HSE06": 16.33, "DD-r²SCAN": 16.29, "r²SCAN": 16.43}, "bulk_modulus_GPa": {"HSE06": 117, "DD-r²SCAN": 121, "r²SCAN": 116}, "elastic_constants_in_HSE06_GPa": {"C11": 215, "C12": 127, "C13": 83, "C14": 35, "C24": -35, "C33": 138, "C44": 63, "C56": 35, "C66": 44}, "band_gap_eV": {"HSE06": 5.28, "DD-r²SCAN": 6.05, "r²SCAN": 4.23}, "gap_under_pressure_meV_per_GPa": {"HSE06": 5.2, "DD-r²SCAN": 3.0, "r²SCAN": 1.8}, "dipole_to_add_per_unit_charge_for_the_conduction_band_in_HSE06_eV": [3.6, 3.6, -1.3, 0.0, 0.0, 0.0]}, "states": [{"charge": 3, "net_spin_μB": 1, "structure_in_HSE06": {"point_group_within_0.04_Å": "1", "in_words": "One Hf has 5 O at 2.07 to 2.15 Å and 1 N at 2.23 Å, and lies 0.38 Å from a site of La, which in the perfect crystal has 7 neighbours at a mean 2.53 Å. One N lies between the sites, with 1 O at 1.35 Å, 1 Hf at 2.23 Å and 2 La at 2.56 to 2.70 Å. A site of O, which in the perfect crystal has 4 neighbours at a mean 2.38 Å, is empty, with 3 La at 2.44 to 2.66 Å and 1 Hf at 2.68 Å from its middle. The host's other largest moves are O by 0.67 Å, O by 0.44 Å and O by 0.41 Å. The largest moments, in μB, are 0.58 on N and 0.23 on O.", "nearest_atoms_Å": ["N 0.79 -0.21 0.78", "Hf -0.49 1.40 -0.08", "O 1.92 -0.13 1.51", "O -2.21 2.31 -0.77", "O -0.41 3.00 1.25", "O -0.39 0.87 -2.11", "O -1.88 0.17 0.98", "O 1.46 2.13 -0.60", "La -2.32 -2.34 0.04", "La 1.80 -2.44 0.04", "La -0.30 -1.17 -3.37", "La -0.31 -1.25 3.02"]}, "Bader_charges_and_volumes_in_HSE06": "Hf +2.67 e and 10.7 Å³; N -0.61 e and 13.2 Å³; the perfect host's La +2.13 e and 18.6 Å³; the perfect host's O -1.42 e and 14.8 Å³", "elastic_dipole_eV": {"HSE06": [3.1, 2.6, 3.4, -1.3, 0.2, -0.2], "DD-r²SCAN": [1.6, 0.8, 2.9, -1.5, 0.3, -0.6], "r²SCAN": [0.3, -0.7, 4.5, -1.4, 0.3, -0.5]}, "relaxation_volume_Å3": {"HSE06": 4.3, "DD-r²SCAN": 3.0, "r²SCAN": 3.8}, "relaxation_volume_with_the_Fermi_level_at_the_conduction_band_Å3": {"HSE06": 6.8, "DD-r²SCAN": 4.5, "r²SCAN": 4.7}, "slopes_of_the_formation_energy": {"meV_per_%_of_biaxial_strain": {"(0 0 1)": {"HSE06": -17, "DD-r²SCAN": 13, "r²SCAN": 61}}, "meV_per_%_of_strain_under_uniaxial_stress": {"[1 0 0]": {"HSE06": -20, "DD-r²SCAN": -16, "r²SCAN": -7}, "[1 1 0]": {"HSE06": 9, "DD-r²SCAN": 22, "r²SCAN": 30}, "[0 1 0]": {"HSE06": 1, "DD-r²SCAN": 2, "r²SCAN": 12}}}}, {"charge": 0, "net_spin_μB": 0, "structure_in_HSE06": {"point_group_within_0.1_Å": "3m", "in_words": "One N has 1 Hf at 1.95 Å and 3 La at 2.38 Å, and lies on a site of O, which in the perfect crystal has 4 neighbours at a mean 2.38 Å. One Hf has 1 N at 1.95 Å and 3 O at 2.01 Å, and lies 0.54 Å from a site of La, which in the perfect crystal has 7 neighbours at a mean 2.53 Å.", "nearest_atoms_Å": ["N 0.00 0.00 -0.98", "Hf 0.00 0.00 0.97", "O 1.74 1.01 0.97", "O 0.00 -2.01 0.97", "O -1.74 1.01 0.97", "La 0.00 -2.28 -1.66", "La -1.98 1.14 -1.65", "La 1.98 1.14 -1.65"]}, "Bader_charges_and_volumes_in_HSE06": "N -1.72 e and 15.5 Å³; Hf +2.47 e and 13.2 Å³", "elastic_dipole_eV": {"HSE06": [-4.0, -4.0, 0.3, 0.0, 0.0, 0.0], "DD-r²SCAN": [-5.1, -5.1, -0.6, 0.0, 0.0, 0.0], "r²SCAN": [-4.8, -4.8, -0.5, 0.0, 0.0, 0.0]}, "relaxation_volume_Å3": {"HSE06": -1.9, "DD-r²SCAN": -2.9, "r²SCAN": -2.9}, "slopes_of_the_formation_energy": {"meV_per_%_of_biaxial_strain": {"(0 0 1)": {"HSE06": 84, "DD-r²SCAN": 94, "r²SCAN": 89}}, "meV_per_%_of_strain_under_uniaxial_stress": {"[1 0 0], [1 1 0], [0 1 0]": {"HSE06": 14, "DD-r²SCAN": 18, "r²SCAN": 17}}}}, {"charge": -1, "net_spin_μB": 1, "structure_in_HSE06": {"point_group_within_0.04_Å": "m", "in_words": "One Hf has 1 N at 2.02 Å, 3 O at 2.06 to 2.07 Å and 1 O at 2.23 Å, and lies 0.43 Å from a site of La, which in the perfect crystal has 7 neighbours at a mean 2.53 Å. One N has 1 Hf at 2.02 Å, 2 La at 2.43 Å and 1 La at 2.61 Å, and lies 0.52 Å from a site of O, which in the perfect crystal has 4 neighbours at a mean 2.38 Å. The host's other largest moves are O by 0.57 Å, O by 0.35 Å and O by 0.35 Å. The largest moments, in μB, are 0.14 on La, 0.14 on La and 0.13 on La.", "nearest_atoms_Å": ["N 0.00 -1.01 -0.03", "Hf 0.00 1.01 0.02", "O 1.87 1.81 -0.33", "O -1.87 1.81 -0.33", "O 0.00 0.94 -2.04", "O 0.00 2.56 1.62", "La 1.87 -2.51 0.36", "La -1.87 -2.51 0.36", "La 0.00 -1.42 -2.60", "O 2.27 -0.31 2.06", "O -2.27 -0.32 2.06"]}, "Bader_charges_and_volumes_in_HSE06": "Hf +2.55 e and 11.9 Å³; N -1.88 e and 18.4 Å³", "elastic_dipole_eV": {"HSE06": [2.6, -2.9, -1.2, -2.1, 0.0, 0.0], "DD-r²SCAN": [1.8, -4.2, -2.2, -2.4, 0.0, 0.0], "r²SCAN": [1.9, -3.5, -2.7, -2.2, 0.0, 0.0]}, "relaxation_volume_Å3": {"HSE06": -1.1, "DD-r²SCAN": -2.4, "r²SCAN": -2.8}, "relaxation_volume_with_the_Fermi_level_at_the_conduction_band_Å3": {"HSE06": -2.0, "DD-r²SCAN": -2.9, "r²SCAN": -3.1}, "slopes_of_the_formation_energy": {"meV_per_%_of_biaxial_strain": {"(0 0 1)": {"HSE06": -12, "DD-r²SCAN": -4, "r²SCAN": -19}}, "meV_per_%_of_strain_under_uniaxial_stress": {"[1 0 0]": {"HSE06": -67, "DD-r²SCAN": -67, "r²SCAN": -65}, "[1 1 0], [0 1 0]": {"HSE06": 31, "DD-r²SCAN": 33, "r²SCAN": 27}}}}], "levels": [{"transition": "(+3/0)", "notes": ["These charges' lowest forms are different centres, on unlike sites, along unlike axes or with their parts exchanged. So this level and its shifts hold only if the defect can move from one to the other."], "above_the_valence_band_eV": {"HSE06": 2.09, "DD-r²SCAN": 2.51, "r²SCAN": 1.32}, "growth_of_its_distance_from_the_valence_band_meV_per_GPa": {"HSE06": -13, "DD-r²SCAN": -12, "r²SCAN": -14}, "growth_of_its_distance_from_the_conduction_band_meV_per_GPa": {"HSE06": 18, "DD-r²SCAN": 15, "r²SCAN": 16}}, {"transition": "(0/-1)", "notes": ["These charges' lowest forms are different centres, on unlike sites, along unlike axes or with their parts exchanged. So this level and its shifts hold only if the defect can move from one to the other."], "above_the_valence_band_eV": {"HSE06": 4.93, "DD-r²SCAN": 5.42, "r²SCAN": 4.14}, "growth_of_its_distance_from_the_valence_band_meV_per_GPa": {"HSE06": 5, "DD-r²SCAN": 3, "r²SCAN": 1}, "growth_of_its_distance_from_the_conduction_band_meV_per_GPa": {"HSE06": 0, "DD-r²SCAN": 0, "r²SCAN": 1}}], "agreement_of_the_methods": "Each of the defect's volumes and slopes has 3 methods. Of the 17 that aren't close to zero, they differ on the sign of 1 (the biaxial slope for the charge +3 on (0 0 1)), and their range is a median 35% of the largest size. They agree on the order of the charges' volumes.", "series_in_HSE06": {"hydrostatic_pressure": {"volume_change_%": [-1.5, 0.0, 1.5], "pressure_GPa": [1.81, 0.0, -1.7], "band_gap_eV": [5.284, 5.28, 5.272], "charge_+3": {"change_in_formation_energy_meV": [44, 0, -56], "the_same_at_the_conduction_band_meV": [57, 0, -79], "mean_distance_from_Hf_to_its_5_nearest_O_Å": [2.104, 2.108, 2.111], "mean_distance_from_N_to_its_1_nearest_O_Å": [1.347, 1.35, 1.352]}, "charge_0": {"change_in_formation_energy_meV": [-31, 0, 11], "mean_distance_from_N_to_its_1_nearest_Hf_Å": [1.956, 1.954, 1.953], "mean_distance_from_Hf_to_its_1_nearest_N_Å": [1.956, 1.954, 1.953]}, "charge_-1": {"change_in_formation_energy_meV": [-26, 0, 5], "mean_distance_from_Hf_to_its_1_nearest_N_Å": [2.021, 2.025, 2.028], "mean_distance_from_N_to_its_1_nearest_Hf_Å": [2.021, 2.025, 2.028]}, "(+3/0)_between_different_centres_above_the_valence_band_eV": [2.062, 2.087, 2.109], "(0/-1)_between_different_centres_above_the_valence_band_eV": [4.932, 4.926, 4.921]}, "biaxial_strain_on_(0 0 1)": {"strain_%": [-2.0, -1.0, 0.0, 1.0, 2.0], "stress_GPa": [-5.24, -2.52, 0.0, 2.3, 4.39], "volume_change_per_unit_strain": 0.79, "band_gap_eV": [5.377, 5.353, 5.28, 5.163, 5.05], "rise_of_the_valence_top_beyond_its_mean_slope_meV": [62, 15, 0, 29, 56], "charge_+3": {"change_in_formation_energy_meV": [168, 50, 0, 54, 69], "the_same_at_the_conduction_band_meV": [460, 270, 0, -296, -620], "mean_distance_from_Hf_to_its_5_nearest_O_Å": [2.105, 2.106, 2.108, 2.11, 2.111], "mean_distance_from_N_to_its_1_nearest_O_Å": [1.341, 1.347, 1.35, 1.351, 1.352]}, "charge_0": {"change_in_formation_energy_meV": [-193, -91, 0, 76, 130], "mean_distance_from_N_to_its_1_nearest_Hf_Å": [1.958, 1.956, 1.954, 1.952, 1.951], "mean_distance_from_Hf_to_its_1_nearest_N_Å": [1.958, 1.956, 1.954, 1.952, 1.951]}, "charge_-1": {"change_in_formation_energy_meV": [-63, -9, 0, -47, -109], "mean_distance_from_Hf_to_its_1_nearest_N_Å": [2.001, 2.012, 2.025, 2.036, 2.048], "mean_distance_from_N_to_its_1_nearest_Hf_Å": [2.001, 2.012, 2.025, 2.036, 2.048]}, "(+3/0)_between_different_centres_above_the_valence_band_eV": [1.967, 2.04, 2.087, 2.094, 2.107], "(0/-1)_between_different_centres_above_the_valence_band_eV": [5.057, 5.008, 4.926, 4.804, 4.687]}, "uniaxial_stress_along_[1 0 0]_unless_another_is_named": {"strain_%": [-1.0, 0.0, 1.0], "stress_GPa": [-0.83, 0.0, 0.81], "volume_change_per_unit_strain": 0.13, "band_gap_eV": [5.257, 5.28, 5.249], "rise_of_the_valence_top_beyond_its_mean_slope_meV": [35, 0, 14], "charge_+3": {"direction": ["[1 1 0]", null, "[1 0 0]"], "change_in_formation_energy_meV": [95, 0, 18], "the_same_at_the_conduction_band_meV": [27, 0, -73], "mean_distance_from_Hf_to_its_5_nearest_O_Å": [2.107, 2.108, 2.108], "mean_distance_from_N_to_its_1_nearest_O_Å": [1.351, 1.35, 1.348]}, "charge_0": {"change_in_formation_energy_meV": [-18, 0, 8], "mean_distance_from_N_to_its_1_nearest_Hf_Å": [1.955, 1.954, 1.954], "mean_distance_from_Hf_to_its_1_nearest_N_Å": [1.955, 1.954, 1.954]}, "charge_-1": {"direction": ["[1 1 0]", null, "[1 0 0]"], "change_in_formation_energy_meV": [-70, 0, -87], "mean_distance_from_Hf_to_its_1_nearest_N_Å": [2.02, 2.025, 2.02], "mean_distance_from_N_to_its_1_nearest_Hf_Å": [2.02, 2.025, 2.02]}, "(+3/0)_between_different_centres_above_the_valence_band_eV": [2.049, 2.087, 2.084], "(0/-1)_between_different_centres_above_the_valence_band_eV": [4.875, 4.926, 4.831]}}, "run_times": ["HSE06 relaxation and search for lower states of the perfect supercell, in the DFT code (120 atoms): 48 s on one H200.", "HSE06 relaxation and search for lower states, in the DFT code, 3 runs (120 atoms): 37 to 40 s each on one H100.", "HSE06 relaxations and searches for lower states under strain of the perfect supercell, in the DFT code, 4 runs (120 atoms): 49 to 87 s each on one H200.", "HSE06 relaxations and searches for lower states under strain, in the DFT code, 3 runs (120 atoms): 209 to 250 s each on one H100.", "DD-r²SCAN relaxation and search for lower states of the perfect supercell, in the DFT code (120 atoms): 39 s on one H200.", "DD-r²SCAN relaxation and search for lower states, in the DFT code, 3 runs (120 atoms): 53 to 56 s each on one H100.", "r²SCAN relaxation and search for lower states of the perfect supercell, in the DFT code (120 atoms): 177 s on 8 vCPUs (AMD EPYC).", "r²SCAN relaxation and search for lower states, in the DFT code, 3 runs (120 atoms): 360 to 954 s each on 8 vCPUs (AMD EPYC 9755, Intel Xeon Platinum 8375C)."]}